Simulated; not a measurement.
{"film": "amorphous Ga–Zn oxide (Ga:Zn = 2:1)", "defect": "one H in an oxygen vacancy", "series": "Single H atoms in oxygen vacancies in amorphous Ga–Zn oxide (Ga:Zn = 2:1), from site to site", "method": "Plane-wave PAW DFT in our DFT code, at the one k-point (¼, ¼, ¼) and at the film's own fixed lattice. r²SCAN found the structures, with the middle of a smooth cutoff at 330 eV in the searches and then at 540 eV. HSE06, DD-PBE0 and HISS are single points at those structures, at 510 eV. DD-PBE0 has 1/ε∞ = 0.313 of exact exchange, by the film's calculated ε∞, and HISS is a double range-separated hybrid. An even number of electrons was relaxed without spin, and then tested for a lower magnetic state in r²SCAN, but in the hybrids only at saddles with a narrow gap. \"HSE06, relaxed\" is no single point, but has each structure converged again in HSE06. At each charge DFT relaxed starting structures about the site, and for a full shell that stayed there a learned potential proposed more. The lowest form at the site was taken, which needn't be the lowest in the cell. Where hops were searched, it then settled, step by step, into any lower minimum that it reaches with its electrons kept, either over less than 0.2 eV or, if that minimum is no hop away, by a way no higher than its lowest hop. Values are for the settled form unless they say otherwise. Only forms with the H on metal were searched, and a hydroxyl beside trapped electrons may lie lower. Further electrons count as the defect's if a metal within 4.2 Å of the H has a good share of them, so their trap may be a new bond beside it. Some starts at −1 moved metals or an O by 1 to 3 Å to make room for one, and how fast such a form arises is unknown. The learned potential followed up only the first round of those starts, and only where that gave a new or lower form. A hop moves an O or H by over 1.5 Å to another site, or changes what an H is bonded to. It keeps any trapped electrons at every minimum and saddle on its way, and in r²SCAN has a barrier back of at least 0.15 eV. Its barrier is r²SCAN's highest saddle over the start, with no zero-point energy or correction for images. Where it has several, those within 0.1 eV of that one were tested too, and some lower ones, as where its prefactor is large. Its rate adds the waiting time over any of them that lengthens the wait by a quarter or more in some method. An untested one may still be the slowest. A rate is along that one way, and counts no time in any minimum but the start. A hop's end may fall further. A single hop may be undone, so these aren't the activation energies of diffusion. Climbing-image nudged elastic bands (NEBs) ran towards the likeliest neighbouring minima. A saddle was sought at each hump, and any that converged was relaxed down both sides, until saddles, or NEBs with no hump, joined the two ends, or a few rounds had run. The lowest hops found are given, with each sort of end in turn. Rates are from harmonic transition-state theory with quantum modes and no thermal expansion, times Skodje and Truhlar's tunnelling factor for a parabolic barrier. A prefactor is one saddle's rate divided by exp(−barrier/kT), so it includes the zero-point energy, which the barrier leaves out. Every method's rate has r²SCAN's prefactor, in which any other mode within 15 cm⁻¹ of zero counts as 15. The modes are the whole cell's, at the lower cutoff. Structures and charges are r²SCAN's. In, Ga and Zn count as bonded to O within 2.65, 2.35 and 2.5 Å, and to H within 2.45, 2.2 and 2.25. A bond to O is broken or made if it passes that by 0.15 Å on both sides. Coordinates are in Å from the O, the vacant site, the H or the middle of two H.", "film's_making": "The film is modelled by 8 cubic, periodic and stoichiometric cells of 168 atoms, with no surface and no hydrogen of their own. A learned potential cooled each from a melt, at 10 K/ps from 1,900 to 700 K, at no pressure. r²SCAN relaxed the cells to zero pressure, though a cube keeps a shear stress of about 1 GPa, and aged them: it put a vacancy (neutral, and +2) or a proton at each O, or a hydride beside each metal atom, relaxed, undid that and relaxed again, and kept any form that was over 0.04 eV lower with no O–O or metal–metal bond. A wider search can still find lower ones. A sputtered or ALD film isn't made so, and its structure may differ.", "known_errors": "At 34 sites r²SCAN's search was repeated with twice the effort and another seed. Of their 50 lowest barriers, 37 stayed within 0.05 eV. The rest moved by a median of 24%, and three several-fold, mostly as the defect began in another form. At the full cutoff and with opposite finite differences, 12 hops' r²SCAN prefactors moved by 0.08 of a decade (root mean square; 20%), but the harmonic approximation itself wasn't tested. Converged again in cells eight times as large, in r²SCAN at the lower cutoff, 61 barriers moved by 0.10 eV (root mean square; 12% of their mean), and most where the defect rearranges the film widely. Nine more had saddles whose filled level lay over r²SCAN's conduction edge or within 0.3 eV of it, and at least four of those ionised. Even with their electrons kept at the defect, the nine fell by 25% on average (17% in HSE06 at those structures), and two by over 75%. At the same structures, 31 r²SCAN barriers differed in VASP by 0.05 eV (root mean square; 6%). Against the RPA at the same structures, 36 barriers of defects with H were on average 12% lower in r²SCAN, and 7 to 8% in HSE06 and DD-PBE0, while HISS's scattered by 12%. For 24 of bare vacancies, the root mean square difference was 5% in HSE06 and DD-PBE0, 10% in r²SCAN and 14% in HISS.", "lab_check": "We found no measured barrier or rate that is known to be this defect's, so these values are unchecked. Models of films' anneals and transistors' drift that were built on like calculations have missed their tests against measurements.", "cell": {"atoms": "Ga48 Zn24 O96", "side_Å": 12.94, "film's_density_g/cm³": 5.08}, "site": "cell 8, site 148 (Ga2Zn), an O that was chosen at random, apart from its cell's others", "charges": [{"charge": "+1", "start": {"vacant_O_site_in_the_perfect_film": {"its_metals_(and_how_many_O_each_has)": "Ga at 1.83 Å (4 O), Ga at 1.94 Å (5 O), Zn at 2.09 Å (4 O)", "Bader_charge_e": -1.34, "electron's_potential_energy_over_the_mean_at_O_eV": 0.29}, "hydrogen_is": "H on metal", "hydrogen": [{"nearest_O_Å": 2.461, "its_metals": "Ga at 1.59 Å (3 O), Zn at 1.92 Å (3 O)", "Bader_charge_e": -0.44}]}, "search": "48 relaxations at neighbouring places, 36 NEBs and 41 saddles", "hops": [{"hop": "from H on metal to a hydroxyl", "saddles_on_the_way": 3, "H_moves_Å": [1.83], "film's_change": {"furthest_move": "O by 1.31 Å", "move_over_0.5_Å": "3 O, 1 Ga and 1 Zn", "bonds_broken": "1 Ga–O and 1 Zn–O", "bonds_made": "2 Ga–O"}, "saddle": {"its_unstable_mode_moves_most": "H", "hydrogen": [{"nearest_O_Å": 1.358, "next_O_Å": 2.51, "between_those_O_Å": 2.79, "nearest_O's_metals": "Ga at 1.89 Å (4 O), Zn at 1.96 Å (4 O), Zn at 2.02 Å (4 O)", "its_metals": "Ga at 1.87 Å (3 O), Zn at 1.98 Å (3 O), Zn at 2.24 Å (4 O)", "Bader_charge_e": 0.07}], "atoms_within_3.5_Å_of_the_moving_H_xyz": "H 0.00 0.00 0.00; O 0.87 1.03 0.17; Ga -1.25 -0.61 1.26; Zn 0.17 -1.93 -0.39; Zn 1.62 -0.26 1.53; Ga -0.51 2.29 0.44; O 2.00 -1.53 0.09; O -1.57 1.25 1.56; O 0.04 -0.83 2.60; Zn 2.02 1.20 -1.41; O -1.51 2.12 -1.14; O -0.49 -1.81 -2.22; O 0.74 1.58 -2.81; Ga -2.11 -0.99 -2.56", "imaginary_wavenumber_cm⁻¹": 1238}, "end": {"hydrogen_is": "a hydroxyl", "hydrogen": [{"nearest_O_Å": 0.986, "next_O_Å": 2.56, "between_those_O_Å": 2.86, "nearest_O's_metals": "Zn at 2.03 Å (4 O), Ga at 2.08 Å (5 O), Zn at 2.11 Å (4 O)", "Bader_charge_e": 0.53}], "trapped_electrons": {"of_the_highest_filled_level": "Ga with 3 O has 23% (and gains 0.81 e), Zn with 3 O has 16% (and gains 0.32 e)", "closest_of_those_metals": "Ga–Zn at 2.42 Å, against 3.17 in the perfect film"}}, "end_over_the_start_eV": {"r²SCAN": 0.9, "HSE06": 0.91, "DD-PBE0": 0.97, "HISS": 1.1, "HSE06, relaxed": 0.9}, "barrier_eV": {"r²SCAN": 1.41, "HSE06": 1.46, "DD-PBE0": 1.54, "HISS": 1.66, "HSE06, relaxed": 1.46}, "barrier's_range_across_methods": {"eV": 0.25, "percent_of_their_mean": 16}, "zero-point_change_eV": -0.05, "rates": {"100 °C": {"prefactor_THz": 31.0, "log10_of_the_rate_per_second": {"r²SCAN": -5.6, "HSE06": -6.3, "DD-PBE0": -7.3, "HISS": -8.9, "HSE06, relaxed": -6.2}, "range_in_decades": 3.3, "H's_rate_over_D's": 3.6}, "250 °C": {"prefactor_THz": 11.0, "log10_of_the_rate_per_second": {"r²SCAN": -0.5, "HSE06": -1.0, "DD-PBE0": -1.8, "HISS": -2.9, "HSE06, relaxed": -1.0}, "range_in_decades": 2.4, "H's_rate_over_D's": 2.2}, "400 °C": {"prefactor_THz": 7.6, "log10_of_the_rate_per_second": {"r²SCAN": 2.3, "HSE06": 1.9, "DD-PBE0": 1.4, "HISS": 0.5, "HSE06, relaxed": 1.9}, "range_in_decades": 1.9, "H's_rate_over_D's": 1.8}}}, {"hop": "from H on metal to a hydroxyl", "saddles_on_the_way": 4, "H_moves_Å": [2.74], "film's_change": {"furthest_move": "O by 1.29 Å", "move_over_0.5_Å": "5 O and 2 Ga", "bonds_broken": "2 Ga–O and 1 Zn–O", "bonds_made": "3 Ga–O"}, "saddle": {"its_unstable_mode_moves_most": "H", "hydrogen": [{"nearest_O_Å": 1.456, "its_metals": "Ga at 1.75 Å (3 O)", "Bader_charge_e": 0.04}], "atoms_within_3.5_Å_of_the_moving_H_xyz": "H 0.00 0.00 0.00; O -0.23 1.32 0.56; Ga 0.19 -1.67 0.51; O 1.38 -1.12 1.84; Ga 1.14 2.27 -0.35; O -1.58 -2.14 0.94; Zn -1.60 2.18 -0.84; Zn -0.61 1.40 2.50; O 2.65 1.26 -0.36; O 0.03 2.30 -1.85; Zn 2.83 -0.25 0.81; Zn 1.87 -2.14 -1.43; Ga -2.60 -1.73 -0.62; O -2.22 -0.73 -2.19; O -3.38 -0.33 0.56; Ga -0.70 -1.01 -3.23", "imaginary_wavenumber_cm⁻¹": 1151}, "end": {"hydrogen_is": "a hydroxyl", "hydrogen": [{"nearest_O_Å": 0.984, "next_O_Å": 1.74, "between_those_O_Å": 2.71, "nearest_O's_metals": "Ga at 1.87 Å (4 O), Zn at 1.96 Å (4 O)", "Bader_charge_e": 0.61}], "trapped_electrons": {"of_the_highest_filled_level": "Ga with 3 O has 33% (and gains 0.96 e), Zn with 3 O has 12% (and gains 0.21 e)", "closest_of_those_metals": "Ga–Zn at 2.39 Å, against 3.17 in the perfect film"}}, "end_over_the_start_eV": {"r²SCAN": 0.61, "HSE06": 0.57, "DD-PBE0": 0.62, "HISS": 0.73, "HSE06, relaxed": 0.57}, "barrier_eV": {"r²SCAN": 1.62, "HSE06": 1.68, "DD-PBE0": 1.78, "HISS": 1.94, "HSE06, relaxed": 1.69}, "barrier's_range_across_methods": {"eV": 0.33, "percent_of_their_mean": 19}, "zero-point_change_eV": -0.08, "rates": {"100 °C": {"prefactor_THz": 330.0, "log10_of_the_rate_per_second": {"r²SCAN": -7.3, "HSE06": -8.2, "DD-PBE0": -9.5, "HISS": -11.7, "HSE06, relaxed": -8.3}, "range_in_decades": 4.4, "H's_rate_over_D's": 3.4}, "250 °C": {"prefactor_THz": 120.0, "log10_of_the_rate_per_second": {"r²SCAN": -1.5, "HSE06": -2.2, "DD-PBE0": -3.1, "HISS": -4.7, "HSE06, relaxed": -2.2}, "range_in_decades": 3.2, "H's_rate_over_D's": 2.2}, "400 °C": {"prefactor_THz": 77.0, "log10_of_the_rate_per_second": {"r²SCAN": 1.8, "HSE06": 1.3, "DD-PBE0": 0.6, "HISS": -0.7, "HSE06, relaxed": 1.3}, "range_in_decades": 2.4, "H's_rate_over_D's": 1.8}}}, {"hop": "H moves among the metals", "saddles_on_the_way": 1, "H_moves_Å": [3.89], "film's_change": {"furthest_move": "Ga by 0.99 Å", "move_over_0.5_Å": "1 Ga and 2 O", "bonds_broken": "1 Ga–O", "bonds_made": "1 Ga–O and 1 Zn–O"}, "saddle": {"its_unstable_mode_moves_most": "H", "hydrogen": [{"nearest_O_Å": 2.411, "its_metals": "Ga at 1.57 Å (3 O)", "Bader_charge_e": -0.34}], "atoms_within_3.5_Å_of_the_moving_H_xyz": "H 0.00 0.00 0.00; Ga 0.10 1.56 0.03; O -1.81 1.43 -0.69; O 1.83 1.55 0.73; O 1.36 -1.51 -1.77; Ga 2.20 0.19 1.92; O -1.67 -2.05 1.39; O 1.02 -1.01 2.68; Ga -2.21 0.53 -2.22; Ga -0.79 -1.47 2.90; Zn -0.25 -2.28 -2.52; Zn 2.05 -0.08 -2.74; O 0.12 3.42 -0.31", "imaginary_wavenumber_cm⁻¹": 272}, "end": {"hydrogen_is": "H on metal", "hydrogen": [{"nearest_O_Å": 2.461, "its_metals": "Ga at 1.58 Å (3 O)", "Bader_charge_e": -0.44}]}, "end_over_the_start_eV": {"r²SCAN": 1.11, "HSE06": 1.15, "DD-PBE0": 1.2, "HISS": 1.33, "HSE06, relaxed": 1.15}, "barrier_eV": {"r²SCAN": 1.9, "HSE06": 1.99, "DD-PBE0": 2.07, "HISS": 2.25, "HSE06, relaxed": 2.0}, "barrier's_range_across_methods": {"eV": 0.35, "percent_of_their_mean": 17}, "zero-point_change_eV": -0.07, "rates": {"100 °C": {"prefactor_THz": 8.5, "log10_of_the_rate_per_second": {"r²SCAN": -12.7, "HSE06": -14.0, "DD-PBE0": -15.0, "HISS": -17.5, "HSE06, relaxed": -14.0}, "range_in_decades": 4.7, "H's_rate_over_D's": 1.4}, "250 °C": {"prefactor_THz": 5.9, "log10_of_the_rate_per_second": {"r²SCAN": -5.5, "HSE06": -6.4, "DD-PBE0": -7.2, "HISS": -8.9, "HSE06, relaxed": -6.5}, "range_in_decades": 3.4, "H's_rate_over_D's": 1.3}, "400 °C": {"prefactor_THz": 5.0, "log10_of_the_rate_per_second": {"r²SCAN": -1.5, "HSE06": -2.2, "DD-PBE0": -2.8, "HISS": -4.2, "HSE06, relaxed": -2.3}, "range_in_decades": 2.6, "H's_rate_over_D's": 1.3}}}]}], "note_on_the_runs": "A run of rough relaxations has up to four, with the time of all and the steps of the longest.", "run_times": ["rough r²SCAN relaxations of a search, in our DFT code, 16 runs (168 atoms): 430 to 3,084 s each on 4 vCPUs (AMD EPYC, Intel Xeon).", "rough r²SCAN bands, with their saddles and descents, in our DFT code, 26 runs (168 atoms): 205 to 3,658 s each on 8 vCPUs (AMD EPYC, Intel Xeon).", "rough r²SCAN bands, with their saddles and descents, in our DFT code, 10 runs (168 atoms): 21 to 60 s each on one H100.", "r²SCAN saddle search and single point, in our DFT code, 3 runs (168 atoms): 14 to 15 s each on one H100.", "single points in HSE06, DD-PBE0, HISS, with the search for lower states, in our DFT code, 5 runs (168 atoms): 38 to 54 s each on one H100.", "HSE06 saddle search and single point, in our DFT code, 3 runs (168 atoms): 25 to 31 s each on one H100.", "r²SCAN relaxation and single point, in our DFT code, 3 runs (168 atoms): 14 to 18 s each on one H100.", "HSE06 relaxation and single point, in our DFT code, 3 runs (168 atoms): 21 to 27 s each on one H100.", "the whole cell's rough r²SCAN force constants, by finite differences, in our DFT code, 4 runs (168 atoms): 164 to 181 s each on one H100.", "single points with the search for lower states, in our DFT code, with no result as it stopped with an error: 3 s on one H100.", "single points in HSE06, DD-PBE0, HISS, with the search for lower states, in our DFT code (168 atoms): 2,141 s on 16 vCPUs (AMD EPYC 9755)."]}